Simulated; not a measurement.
{"reaction": "Ta(CH3O)2Br3 + CH3OH → Ta(CH3O)3Br2 + HBr", "what": "Protolysis in the gas: the CH3O of CH3OH takes the place of Br on Ta, and that leaves with its H.", "about": "One reaction of two uncharged molecules in the gas. The first is a precursor for atomic layer or chemical vapour deposition, a fragment of one or the product of its earlier exchanges, and the other a co-reactant, etchant, by-product or radical that it may meet. Such reactions run where doses overlap, and are only analogues of those on a surface. The reaction was listed by rule, so the same pair may react faster in another way, and its molecules may never have been made. Each is taken as a monomer, though some, such as BH3 and many of Al's, dimerise. Formulas show which atoms are joined, and no multiple bonds.", "method": {"program": "PySCF 2.15.1, in Gaussian basis sets with density fitting. Elements beyond Kr have scalar-relativistic core potentials, and lighter ones no relativity.", "search": "The learned potential OrbMol-v2 searched each molecule's shapes, conformers and spins. It sought the path from random guesses with the bonds half made, and by drawing the free molecules together, and followed each saddle down on both sides. Isomers of one complex are taken to interconvert freely.", "structures": "The lowest few forms of each molecule and the lowest path's saddles were relaxed in ωB97X-D3(BJ), in def2-TZVP with def2-SVP on C and H. So were that path's intermediates, and the reactants' complex and the deepest one where the potential binds them by over 34 kJ/mol, in one whole spin. That functional also gave the harmonic vibrations (by finite differences), the dipoles, the Mayer bond orders and the Hirshfeld charges, whose free atoms are spherical, spin-restricted Hartree–Fock ones.", "energies": "Single points on those structures in def2-TZVPD, with no counterpoise correction. ωB97M-V is the main method, and each molecule has the spin that is lowest in it. Open shells are unrestricted, and so is a singlet saddle, pair's complex or molecule with a partly filled d shell, where ωB97X-D3(BJ) finds that lower. Those states were tested for stability only in that functional, from which the others start. The d⁰ molecules of Cr, Ru and Os were tested too, unless a doubt says otherwise, but are taken as open shells only where all four functionals prefer that by 8 kJ/mol or more, since exact exchange favours it. Other singlet molecules are restricted and untested. r²SCAN has no exact exchange, and usually puts barriers too low. Spin–orbit coupling is left out, but for the levels of free O, OH and halogen atoms, which are from separate first-order PBE0 runs in our DFT code.", "thermal_terms": "Ideal gases at 1 bar, of rigid rotors with unscaled harmonic vibrations, each in one conformer. The entropy of modes under about 100 cm⁻¹ is damped by Grimme's formula. All the methods share these terms.", "rates": "Transition-state theory from the free reactants over each saddle, with Eckart's tunnelling. That is in series with their meeting, as hard spheres 5 Å across, and with the products' parting, by detailed balance with such a meeting (or for a single product, with its falling apart at kT/h). They're forward rates, in the limit of high pressure, with any complex in a steady state. An error of 10 kJ/mol changes one eightfold at 300 °C. The shared entropies' error can be tenfold too, and isn't in the spread."}, "known_errors": ["Against measurements on small molecules, ωB97M-V missed three of our five marks. Its reaction enthalpies are off by 7 kJ/mol on average (8%) in 27 cases with no transition metal, which passed, and by 20 (24%) in 14 with one, which missed. Its 16 rates of abstraction are off threefold on average, which passed. Its 12 other rates are off twentyfold, and their changes between like cases by 106%, which missed. The worst are its only two of transition metals: Ti(NMe2)4 with NH3 is ten million times too slow, for no known reason, and Fe(CO)4 with H2, which changes spin, 20,000 times too fast. Its 20 activation energies are off by 7 kJ/mol (42%), which missed. In that order CCSD(T), which lacks that Ti case, is off by 6%, 16%, elevenfold, eightfold and 21%. Four more cases have no calculated rate. Nearly all the rates are of silanes and germanes, and none is of Mo, W, Ru, Rh or Ir, nor of an exchange between centres, a silylation, an addition to an oxo or a transfer of O.", "In 47 random cases with a rate, most of them small, a separate search from other random starts gave one over ten times higher in 1 (2%), by 300,000 times, and over ten times lower in 2.", "DFT refines only the potential's lowest saddle for a stage, unless that fails. "], "molecules": {"Ta(CH3O)2Br3": {"spin": "singlet", "reacting_bonds": ["Ta–Br 2.45 Å, order 1.10"], "charges_e": ["Ta +0.62"], "dipole_D": 0.88, "symmetry_number": 2}, "CH3OH": {"spin": "singlet", "reacting_bonds": ["H–O 0.96 Å, order 0.98"], "dipole_D": 1.78, "symmetry_number": 1}, "Ta(CH3O)3Br2": {"spin": "singlet", "reacting_bonds": ["Ta–O 1.88 Å, order 1.16"], "charges_e": ["Ta +0.72"], "dipole_D": 2.07, "symmetry_number": 1}, "HBr": {"spin": "singlet", "reacting_bonds": ["H–Br 1.42 Å, order 0.99"], "dipole_D": 0.95, "symmetry_number": 1}}, "reaction_enthalpy_at_298_K_kJ_mol": {"ωB97M-V": -14.5, "PW6B95-D3(BJ)": -4.3, "PBE0-D3(BJ)": -3.5, "r²SCAN-D4": -10.8, "range": "11.0 kJ/mol, 133% of their mean size", "signs": "agree"}, "of_which_zero_point_kJ_mol": -10.5, "reaction_entropy_at_298_K_J_mol_K": -12.6, "ωB97M-V_reaction_free_energy_at_1_bar_kJ_mol": {"100 °C": -9.7, "200 °C": -8.3, "300 °C": -7.1, "400 °C": -5.9}, "paths": [{"whole_spin": "singlet", "tries": 208, "path": "The lowest found. A lower one may exist.", "stages": [{"saddle_between": "the reactants' complex and the products' complex, by descents in DFT", "imaginary_mode_cm-1": "352i", "enthalpy_over_the_free_reactants_at_298_K_kJ_mol": {"ωB97M-V": -8.2, "PW6B95-D3(BJ)": -0.4, "PBE0-D3(BJ)": -4.0, "r²SCAN-D4": -15.4, "range": "15.0 kJ/mol, of values near zero", "signs": "too near zero to tell"}, "of_which_zero_point_kJ_mol": -8.5, "entropy_at_298_K_J_mol_K": -169.6, "parting": ["Ta–Br 3.04 Å, order 0.32", "H–O 1.51 Å, order 0.17"], "forming": ["Ta–O 1.99 Å, order 0.84", "H–Br 1.52 Å, order 0.76"], "charge_on_the_first_reactants_atoms_e": 0.0, "structure_Å": "Ta 0.00 0.00 0.00; Br 0.76 -1.66 -1.61; Br -0.28 2.19 2.09; Br -2.51 -0.19 -0.07; C -0.77 -1.37 2.74; H -0.39 -2.34 3.09; H -0.61 -0.61 3.52; H -1.85 -1.45 2.52; O -0.09 -1.00 1.57; C -1.00 2.56 -1.56; H -0.65 2.89 -2.55; H -2.05 2.24 -1.62; H -0.91 3.39 -0.84; O -0.21 1.48 -1.14; C 2.64 1.50 -0.21; H 3.56 1.68 0.35; H 2.17 2.46 -0.48; H 2.88 0.96 -1.14; O 1.76 0.72 0.59; H 1.03 1.60 1.58"}], "lowest_complexes_found": [{"what": "the reactants' complex", "enthalpy_over_the_free_reactants_at_298_K_kJ_mol": {"ωB97M-V": -88.2, "PW6B95-D3(BJ)": -77.4, "PBE0-D3(BJ)": -75.9, "r²SCAN-D4": -76.5, "range": "12.3 kJ/mol, 15% of their mean size", "signs": "agree"}, "entropy_at_298_K_J_mol_K": -155.6, "parting": ["Ta–Br 2.56 Å, order 0.87", "H–O 0.97 Å, order 0.91"], "forming": ["Ta–O 2.29 Å, order 0.37", "H–Br 2.50 Å, order 0.04"], "charge_on_the_first_reactants_atoms_e": -0.19}]}], "rates": {"°C": [100, 200, 300, 400], "log10_rate_constant_cm3_per_molecule_and_s": {"ωB97M-V": [-14.2, -14.3, -14.3, -14.3], "PW6B95-D3(BJ)": [-15.2, -15.1, -15.0, -14.9], "PBE0-D3(BJ)": [-14.8, -14.8, -14.7, -14.6], "r²SCAN-D4": [-13.2, -13.5, -13.7, -13.8], "range": [2.0, 1.6, 1.3, 1.1]}, "ωB97M-V_log10_chance_per_collision": [-4.8, -5.0, -5.0, -5.1], "ωB97M-V_limited_at_300_°C_by": "a saddle", "ωB97M-V_tunnelling_factor_at_the_highest_saddle": [1.0, 1.0, 1.0, 1.0]}, "run_times": ["search over shapes, conformers and spins, with the learned potential OrbMol-v2, 4 runs (2 to 18 atoms): 12 to 72 s each on 4 vCPUs (AMD EPYC, Intel Xeon).", "ωB97X-D3(BJ) relaxations and vibrations, and single points in four functionals, in PySCF, 2 runs (14 to 18 atoms): 2,617 to 2,664 s each on 16 vCPUs (AMD EPYC).", "ωB97X-D3(BJ) relaxations and vibrations, and single points in four functionals, in PySCF, 2 runs (2 to 6 atoms): 10 to 31 s each on 4 vCPUs (AMD EPYC).", "search for a reaction's path, with the learned potential OrbMol-v2, 2 runs (20 atoms): 686 to 726 s each on 16 vCPUs (AMD EPYC).", "ωB97X-D3(BJ) saddle search and vibrations, and single points in four functionals, in PySCF (20 atoms): 8,733 s on 16 vCPUs (AMD EPYC).", "ωB97X-D3(BJ) relaxation of a complex, its vibrations, and single points in four functionals, in PySCF (20 atoms): 3,278 s on 16 vCPUs (AMD EPYC)."]}